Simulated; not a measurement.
{"formula": "LaTi2Sn", "space_group": "Cmcm", "property": "plasma frequency and Fermi velocity", "method": {"name": "r²SCAN", "program": "The DFT code and BoltzTraP2 26.3.1", "known_error": "In our tests on 28 metals, its plasma frequencies missed the measured ones by 13% in the median and were mostly too high, most of all in the magnets Fe and FeSn, at 1.7 and 2.6 times the measured."}, "notes": ["BoltzTraP2 interpolated the bands from 440 irreducible k-points. The sums over the Fermi surface are at 300 K, without spin–orbit coupling. The plasma frequency is Drude's, unscreened. All electrons are taken to have one mean free path λ, which isn't calculated. Correlations that make electrons heavier are left out.", "These are the figures of the magnetic order that is given, and can change much with that order.", "The remaining notes are on the crystal's structure and ground state.", "r²SCAN can give a metal moments that are too large, or that the real one lacks, and can choose the wrong order."], "caution": "The crystal's structure or ground state is in some doubt; see the notes after the results.", "structure": {"cell": {"a": 4.349, "b": 20.939, "c": 4.327}, "sites": [["La", "4c", 0, 0.19, 0.25], ["Ti", "4c", 0, 0.5438, 0.25], ["Ti", "4c", 0, 0.9574, 0.25], ["Sn", "4c", 0, 0.3615, 0.25]], "relaxed_in": "r²SCAN", "starting_structure": "a guess, made by putting other elements into a known structure and scaling its cell"}, "values": {"plasma_frequency_eV": 1.61, "rms_fermi_velocity_1e5_m_per_s": 2.2, "resistivity_times_mean_free_path_1e-16_ohm_m2": 47.2, "lowest_plasma_frequency_eV": 1.49, "highest_plasma_frequency_eV": 1.72, "resistivity_times_mean_free_path_along_best_axis_1e-16_ohm_m2": 40.0, "resistivity_times_mean_free_path_along_worst_axis_1e-16_ohm_m2": 60.4, "spin_polarisation_of_current_percent": 18}, "ground_state": {"method": "r²SCAN", "program": "dft", "energy_above_hull_meV_per_atom": 59, "magnetic_order": "ferromagnetic", "kind_of_order_is_decided_in_this_method": false}, "notes_on_the_results": {"notes": ["The plasma frequency is 1.72 eV along c, 1.62 along b and 1.49 along a, with a root mean square of 1.61.", "The resistivity times λ is 40.0 × 10⁻¹⁶ Ω m² along c, 45.4 along b and 60.4 along a, with a harmonic mean of 47.2.", "The mean plasma frequency is 1.24 eV for the majority spin and 1.03 eV for the minority spin, which add in squares. In these sums the two spins have 0.14 and 0.36 states per eV and atom, with root-mean-square velocities of 3.19 and 1.66 × 10⁵ m/s. With one relaxation time, the current's spin polarisation is 18%, in favour of the majority spin.", "The remaining notes are on the crystal's structure and ground state.", "The crystal's relaxation moved far from the starting structure.", "The magnetic order is undecided, since the lowest states are too close to rank with confidence."]}, "run_times": {"this_property": ["r²SCAN single point with band energies, 5 runs (8 atoms, 480 k-points, spin-polarised): from 23 s (bands at 85 k-points) to 50 s (bands at 320 k-points) on 16 vCPUs (AMD EPYC), summing to 3.1 min.", "BoltzTraP2, band interpolation and Boltzmann transport, 3 runs (8 atoms, 11 bands): from 4 s (85 irreducible k-points) to 5 s (440 irreducible k-points) on 4 vCPUs (Intel Xeon), summing to 13 s.", "Together these used 50 vCPU-minutes."]}}